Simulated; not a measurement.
{"material": "P6₃/mmc PtSn(10-10) on R-3c AlF₃(11-20)", "family": "metals on semiconductors and insulators", "design": {"substrate": "AlF3", "film": "PtSn", "fit": 1}, "method": "One abrupt interface between two stoichiometric slabs in vacuum, at 0 K, with the film strained to the substrate. Indices are on the axes of each space group's standard setting. Each crystal was relaxed beforehand in r²SCAN+rVV10 in VASP. The learned potential PET-MAD ranked its faces and endings, and with D3 chose the arrangement, and but for magnetic metals and some other magnets set the film's thinning and inner displacements and each slab's far face, which DFT holds as they are. r²SCAN+rVV10 in our DFT code (PAW, 480 eV, dipole correction) relaxed up to 6 Å on each side of the interface, and the same atoms of each slab alone, for up to three pairs of endings. The values are those of the pair with the highest work of separation less the cost of its two cuts, which is the potential's less what the bare slabs gain in DFT. Band edges are those of the unstrained bulk crystals in HSE06, plus any spin–orbit shift from r²SCAN in VASP, lined up by the atoms' potentials in each slab's middle, and followed to the interface along any field there.", "check_against_measurements": {"summary": "The barriers were compared with published measurements on 249 pairs, whatever face was measured and with a pair's two barriers related by its measured gap, and were 0.45 eV off for electrons and 0.53 for holes (root mean square), with the largest misses on wide gaps. Their differences between two substrates under one metal beat predicting none, though for electrons only narrowly without the gaps of over 5 eV, but those between two metals on one substrate didn't: they were 0.44 eV off against 0.38, though 70% of those measured at 0.2 eV or more had the right sign. The works were compared with those of 62 pairs, mostly from liquid drops on ceramics or glass and then raised by 28% (the median by which the solid metals' calculated surface energies exceed their liquids' measured surface tensions), and were 0.76 J/m² too high on average, most of all on nitrides, SiC and diamond, and their differences were worse than predicting none (1.04 against 0.54 J/m²). The dipole is unchecked. Where two metals' barriers were calculated to differ by 0.65 eV or more, the measured difference was typically a third of that, so a ranking of metals is the calculation's, and may not hold in real contacts. The 25 electron barriers that were calculated at 0.6 eV or less, with 1.5 eV or more for holes, were 0.5 eV too low on average. About a fifth of the library was added after this comparison: most of its magnets, ordered alloys and semimetals, every crystal of over 24 atoms, and those with Pr, Nd or a noble gas. Eleven electron barriers with those metals, seven of them Cr's, were then 0.77 eV off, or 0.43 without Cr on BN, which was 2.2 eV too low. Three more were stopped unfinished.", "properties": {"electron barrier": {"bar": "missed, with an error in a change of substrate of 0.63 eV, against a bar of 0.40 and 1.31 for predicting no change", "least_change_taken_as_resolved": "0.65 eV"}, "hole barrier": {"bar": "missed, with an error in a change of substrate of 0.80 eV, against a bar of 0.40 and 1.71 for predicting no change", "least_change_taken_as_resolved": "0.8 eV"}}, "failed": {"a barrier's change between two metals on one substrate": "an error of 0.44 eV, against a bar of 0.40 and 0.38 for predicting no change", "work of separation": "an error in a change of 1.04 J/m², against a bar of 0.45 and 0.54 for predicting no change"}}, "known_limit": "Against measurements of liquid metals on crystals with a gap, this method's works of separation did worse than predicting no change. They are those of ideal, clean faces, and can be many times the measured ones, above all on diamond, SiC and nitrides. Our DFT code often warns that a k-mesh, which is shifted off Γ, lacks the crystal's symmetry. For 107 bulk crystals with that warning, the HSE06 gaps were within 0.1 eV of VASP's. Its effect on the slabs is untested.", "warnings": ["Nothing tests how far the two crystals would react in time, or whether this interface could be grown. Other faces, endings or oxygen contents can give very different values."], "substrate": {"formula": "AlF3", "space_group": "R-3c", "lattice_lengths_A": [4.795, 4.795, 12.48], "face": "(11-20)", "cells_in_the_ending": 1, "outer_planes_before_relaxing": "F₂, F at 0.5 Å, Al₂ at 1.0 Å, F at 1.4 Å", "on_the_relaxed_bare_face": "each element's outermost atom lies at a depth of 0.0 Å for F and 1.4 Å for Al", "hse06_gap_eV": 10.75, "r2scan_rvv10_gap_without_spin_orbit_coupling_eV": 9.22, "spin_orbit_coupling_included": false, "bare_ionisation_energy_eV": 13.93, "bare_electron_affinity_eV": 3.18}, "film": {"formula": "PtSn", "space_group": "P6_3/mmc", "lattice_lengths_A": [4.128, 4.128, 5.466], "face": "(10-10)", "cells_in_the_ending": 1, "outer_planes_before_relaxing": "Sn, Pt₂ at 1.2 Å, Sn at 2.4 Å", "on_the_relaxed_bare_face": "each element's outermost atom lies at a depth of 0.0 Å for Sn and 1.0 Å for Pt", "note": "The lattice lengths are the unstrained crystal's, and the bare levels the strained film's.", "bare_work_function_eV": 4.48}, "fit": "3 cells of PtSn(10-10) on 2 of AlF₃(11-20), with [1-213] along [2-201], in 69.1 Å² and 176 atoms; the film is strained by +1.3% and +0.8% in the plane and −0.9% along its normal", "values": {"electron_barrier_eV": 1.28, "hole_barrier_eV": 9.46, "work_of_separation_J_per_m2": 0.18, "shortest_distance_across_A": 2.78, "interface_dipole_eV": 0.01}, "standard_errors": {}, "definitions": {"electron_barrier_eV": "The substrate's conduction edge less the Fermi level.", "hole_barrier_eV": "The Fermi level less the substrate's valence edge.", "work_of_separation_J_per_m2": "The energy to part the interface into two relaxed slabs, with the film still strained.", "shortest_distance_across_A": "The shortest distance between an atom of the substrate and one of the film.", "interface_dipole_eV": "How far joining raises the film's levels against the substrate's, from where a common vacuum level puts them."}, "search": ["the learned potential PET-MAD, with D3's dispersion, relaxed 32 placings, and has a work of separation of 0.46 J/m² for this one", "AlF₃ ends, before relaxing and in one cell of its face, in F₂, F at 0.5 Å, Al₂ at 1.0 Å, F at 1.4 Å", "PtSn ends, before relaxing and in one cell of its face, in Sn, Pt₂ at 1.2 Å, Sn at 2.4 Å"], "other_endings": [], "bonding": "shortest distance across 2.78 Å (Sn–F, the film's atom first); contacts within 1.17 times their covalent radii and 0.7 Å of both atoms' shortest: none", "structure": {"cell_A": [[0.395, 6.914, 0.0], [-9.994, 0.0, 0.0], [0.0, 0.0, 48.0]], "symbols": "F F F Al Al F F F F F F Al Al F F F F F F Al Al F F F F F F Al Al F F F F F F Al Al F F F F F F Al Al F F F F F F Al Al F F F F F F Al Al F F F F F F Al Al F F F F F F Al Al F F F F F F Al Al F F F F F F Al Al F F F F F F Al Al F F F F F F Al Al F F F F F F Al Al F F F F F F Al Al F F F Sn Pt Pt Sn Sn Pt Pt Sn Sn Pt Pt Sn Sn Pt Pt Sn Sn Pt Pt Sn Sn Pt Pt Sn Sn Pt Pt Sn Sn Pt Pt Sn Sn Pt Pt Sn Sn Pt Pt Sn Sn Pt Pt Sn Sn Pt Pt Sn", "substrate_atoms": 128, "positions_from_the_learned_potential_A": [[-1.77, 2.94, 6.82], [-3.38, 0.5, 6.99], [-2.17, 5.19, 7.86], [-2.55, 0.02, 8.33], [-2.27, 3.44, 8.3], [-2.35, 1.73, 8.94], [-3.82, 3.76, 9.11], [-0.57, 6.61, 9.12], [-3.14, 6.53, 9.74], [-1.23, 3.81, 9.67], [-9.88, 1.72, 10.18], [-9.77, 3.45, 10.64], [-0.02, 0.0, 10.65], [0.29, 5.18, 11.11], [-1.51, 0.34, 11.58], [-3.29, 3.12, 11.58], [-0.81, 3.11, 12.09], [-4.01, 0.34, 12.11], [-2.2, 5.19, 12.56], [-2.5, 0.0, 13.05], [-2.3, 3.46, 13.05], [-2.4, 1.73, 13.53], [-3.78, 3.81, 14.0], [-0.62, 6.56, 14.0], [-3.12, 6.56, 14.49], [-1.28, 3.81, 14.49], [0.1, 1.73, 14.96], [0.2, 3.46, 15.44], [-0.0, 0.0, 15.44], [0.3, 5.19, 15.93], [-1.48, 0.35, 16.4], [-3.32, 3.11, 16.4], [-0.82, 3.11, 16.89], [-3.98, 0.35, 16.89], [-2.2, 5.19, 17.36], [-2.5, 0.0, 17.84], [-2.3, 3.46, 17.84], [-2.4, 1.73, 18.33], [-3.78, 3.81, 18.8], [-0.62, 6.56, 18.8], [-3.12, 6.56, 19.28], [-1.28, 3.81, 19.28], [0.1, 1.73, 19.76], [0.2, 3.46, 20.24], [-0.0, 0.0, 20.24], [0.29, 5.19, 20.77], [-1.51, 0.37, 21.19], [-3.29, 3.08, 21.19], [-0.77, 3.11, 21.75], [-4.04, 0.35, 21.74], [-2.21, 5.19, 22.18], [-2.53, 0.02, 22.6], [-2.27, 3.45, 22.61], [-2.41, 1.73, 23.14], [-3.76, 3.88, 23.55], [-0.65, 6.51, 23.54], [-3.04, 6.61, 24.2], [-1.36, 3.76, 24.2], [0.09, 1.73, 24.35], [-4.75, 3.47, 24.91], [-5.01, 0.02, 24.94], [-4.71, 5.19, 25.47], [-0.91, 0.48, 26.27], [-3.92, 3.0, 26.29], [-6.76, 2.94, 6.82], [-8.38, 0.5, 6.99], [-7.17, 5.19, 7.86], [-7.54, 0.02, 8.33], [-7.26, 3.44, 8.3], [-7.35, 1.73, 8.94], [-8.81, 3.76, 9.11], [-5.57, 6.61, 9.12], [-8.14, 6.53, 9.74], [-6.23, 3.81, 9.67], [-4.88, 1.72, 10.18], [-4.78, 3.45, 10.64], [-5.02, 0.0, 10.65], [-4.71, 5.18, 11.11], [-6.51, 0.34, 11.58], [-8.29, 3.12, 11.58], [-5.8, 3.11, 12.09], [-9.0, 0.34, 12.11], [-7.2, 5.19, 12.56], [-7.5, 0.0, 13.05], [-7.3, 3.46, 13.05], [-7.4, 1.73, 13.53], [-8.78, 3.81, 14.0], [-5.62, 6.56, 14.0], [-8.12, 6.56, 14.49], [-6.28, 3.81, 14.49], [-4.9, 1.73, 14.96], [-4.8, 3.46, 15.44], [-5.0, 0.0, 15.44], [-4.7, 5.19, 15.93], [-6.48, 0.35, 16.4], [-8.31, 3.11, 16.4], [-5.82, 3.11, 16.89], [-8.98, 0.35, 16.89], [-7.2, 5.19, 17.36], [-7.5, 0.0, 17.84], [-7.3, 3.46, 17.84], [-7.4, 1.73, 18.33], [-8.78, 3.81, 18.8], [-5.62, 6.56, 18.8], [-8.12, 6.56, 19.28], [-6.28, 3.81, 19.28], [-4.9, 1.73, 19.76], [-4.8, 3.46, 20.24], [-5.0, 0.0, 20.24], [-4.7, 5.18, 20.77], [-6.5, 0.36, 21.21], [-8.29, 3.1, 21.21], [-5.77, 3.12, 21.76], [-9.02, 0.35, 21.74], [-7.21, 5.19, 22.22], [-7.52, 0.02, 22.63], [-7.28, 3.45, 22.63], [-7.4, 1.73, 23.15], [-8.75, 3.85, 23.59], [-5.65, 6.55, 23.6], [-8.05, 6.62, 24.22], [-6.34, 3.76, 24.21], [-4.88, 1.75, 24.36], [-9.78, 3.45, 24.94], [-0.06, 0.01, 24.9], [0.29, 5.2, 25.46], [-5.66, 0.53, 26.38], [-9.11, 2.94, 26.37], [-4.15, 0.24, 41.18], [-4.72, 4.84, 40.17], [-6.66, 0.26, 40.17], [-9.15, 0.24, 39.07], [-5.49, 6.0, 37.85], [-2.99, 6.0, 36.7], [-4.92, 1.39, 36.7], [-7.42, 1.4, 35.56], [-4.15, 0.24, 34.35], [-4.72, 4.85, 33.19], [-6.65, 0.24, 33.2], [-9.14, 0.23, 32.05], [-5.5, 6.0, 30.83], [-3.0, 6.03, 29.7], [-4.92, 1.36, 29.74], [-7.43, 1.41, 28.71], [-7.22, 4.85, 41.18], [-8.18, 2.53, 40.17], [0.26, 4.86, 40.17], [-2.23, 4.85, 39.07], [-8.95, 3.7, 37.85], [-6.45, 3.7, 36.7], [-7.99, 6.0, 36.7], [-0.49, 6.0, 35.56], [-7.22, 4.85, 34.35], [-8.19, 2.54, 33.2], [0.28, 4.85, 33.19], [-2.22, 4.85, 32.05], [-8.94, 3.71, 30.82], [-6.47, 3.72, 29.69], [-7.97, 5.99, 29.69], [-0.49, 6.0, 28.74], [-0.69, 2.54, 41.18], [-1.65, 0.23, 40.17], [-3.2, 2.56, 40.17], [-5.69, 2.54, 39.07], [-2.42, 1.4, 37.85], [0.08, 1.39, 36.7], [-1.46, 3.7, 36.7], [-3.96, 3.7, 35.56], [-0.69, 2.55, 34.35], [-1.65, 0.24, 33.2], [-3.19, 2.54, 33.19], [-5.7, 2.55, 32.05], [-2.42, 1.38, 30.83], [0.06, 1.41, 29.74], [-1.44, 3.67, 29.72], [-3.95, 3.68, 28.79]], "relaxed_positions_A": [[-1.77, 2.94, 6.82], [-3.38, 0.5, 6.99], [-2.17, 5.19, 7.86], [-2.55, 0.02, 8.33], [-2.27, 3.44, 8.3], [-2.35, 1.73, 8.94], [-3.82, 3.76, 9.11], [-0.57, 6.61, 9.12], [-3.14, 6.53, 9.74], [-1.23, 3.81, 9.67], [-9.88, 1.72, 10.18], [-9.77, 3.45, 10.64], [-0.02, 0.0, 10.65], [0.29, 5.18, 11.11], [-1.51, 0.34, 11.58], [-3.29, 3.12, 11.58], [-0.81, 3.11, 12.09], [-4.01, 0.34, 12.11], [-2.2, 5.19, 12.56], [-2.5, 0.0, 13.05], [-2.3, 3.46, 13.05], [-2.4, 1.73, 13.53], [-3.78, 3.81, 14.0], [-0.62, 6.56, 14.0], [-3.12, 6.56, 14.49], [-1.28, 3.81, 14.49], [0.1, 1.73, 14.96], [0.2, 3.46, 15.44], [0.0, 0.0, 15.44], [0.3, 5.19, 15.93], [-1.48, 0.35, 16.4], [-3.32, 3.11, 16.4], [-0.82, 3.11, 16.89], [-3.98, 0.35, 16.89], [-2.2, 5.19, 17.36], [-2.5, 0.0, 17.84], [-2.3, 3.46, 17.84], [-2.4, 1.73, 18.33], [-3.78, 3.81, 18.8], [-0.62, 6.56, 18.8], [-3.12, 6.56, 19.28], [-1.28, 3.81, 19.28], [0.1, 1.73, 19.76], [0.2, 3.46, 20.24], [0.0, 0.0, 20.24], [0.29, 5.19, 20.72], [-1.51, 0.36, 21.17], [-3.3, 3.11, 21.18], [-0.79, 3.12, 21.7], [-4.01, 0.34, 21.7], [-2.2, 5.19, 22.15], [-2.52, 0.01, 22.63], [-2.28, 3.45, 22.64], [-2.4, 1.73, 23.09], [-3.77, 3.85, 23.53], [-0.63, 6.53, 23.53], [-3.08, 6.61, 24.16], [-1.34, 3.77, 24.16], [0.11, 1.74, 24.34], [-4.73, 3.43, 24.94], [-5.03, -0.0, 24.98], [-4.69, 5.17, 25.44], [-1.05, 0.53, 26.19], [-3.78, 2.93, 26.2], [-6.76, 2.94, 6.82], [-8.38, 0.5, 6.99], [-7.17, 5.19, 7.86], [-7.54, 0.02, 8.33], [-7.26, 3.44, 8.3], [-7.35, 1.73, 8.94], [-8.81, 3.76, 9.11], [-5.57, 6.61, 9.12], [-8.14, 6.53, 9.74], [-6.23, 3.81, 9.67], [-4.88, 1.72, 10.18], [-4.78, 3.45, 10.64], [-5.02, 0.0, 10.65], [-4.71, 5.18, 11.11], [-6.51, 0.34, 11.58], [-8.29, 3.12, 11.58], [-5.8, 3.11, 12.09], [-9.0, 0.34, 12.11], [-7.2, 5.19, 12.56], [-7.5, 0.0, 13.05], [-7.3, 3.46, 13.05], [-7.4, 1.73, 13.53], [-8.78, 3.81, 14.0], [-5.62, 6.56, 14.0], [-8.12, 6.56, 14.49], [-6.28, 3.81, 14.49], [-4.9, 1.73, 14.96], [-4.8, 3.46, 15.44], [-5.0, 0.0, 15.44], [-4.7, 5.19, 15.93], [-6.48, 0.35, 16.4], [-8.31, 3.11, 16.4], [-5.82, 3.11, 16.89], [-8.98, 0.35, 16.89], [-7.2, 5.19, 17.36], [-7.5, 0.0, 17.84], [-7.3, 3.46, 17.84], [-7.4, 1.73, 18.33], [-8.78, 3.81, 18.8], [-5.62, 6.56, 18.8], [-8.12, 6.56, 19.28], [-6.28, 3.81, 19.28], [-4.9, 1.73, 19.76], [-4.8, 3.46, 20.24], [-5.0, 0.0, 20.24], [-4.7, 5.18, 20.73], [-6.5, 0.33, 21.19], [-8.3, 3.12, 21.19], [-5.79, 3.12, 21.7], [-9.0, 0.34, 21.7], [-7.21, 5.18, 22.2], [-7.52, 0.01, 22.65], [-7.28, 3.45, 22.65], [-7.39, 1.73, 23.1], [-8.75, 3.84, 23.58], [-5.65, 6.53, 23.59], [-8.09, 6.63, 24.17], [-6.31, 3.74, 24.17], [-4.9, 1.72, 24.34], [-9.77, 3.46, 24.99], [-0.08, 0.03, 24.95], [0.29, 5.21, 25.44], [-5.8, 0.53, 26.33], [-8.99, 2.94, 26.34], [-4.16, 0.24, 41.14], [-4.72, 4.84, 40.13], [-6.67, 0.26, 40.13], [-9.15, 0.24, 39.03], [-5.49, 6.0, 37.81], [-2.99, 6.0, 36.66], [-4.92, 1.39, 36.66], [-7.42, 1.4, 35.52], [-4.16, 0.24, 34.3], [-4.73, 4.86, 33.14], [-6.65, 0.23, 33.15], [-9.14, 0.23, 32.07], [-5.51, 6.01, 30.78], [-3.0, 6.02, 29.72], [-4.92, 1.38, 29.74], [-7.43, 1.4, 28.77], [-7.23, 4.85, 41.14], [-8.18, 2.53, 40.13], [0.26, 4.87, 40.13], [-2.23, 4.85, 39.03], [-8.96, 3.7, 37.81], [-6.46, 3.7, 36.66], [-7.99, 6.0, 36.66], [-0.5, 6.0, 35.52], [-7.22, 4.85, 34.3], [-8.19, 2.56, 33.15], [0.28, 4.84, 33.15], [-2.22, 4.86, 32.08], [-8.95, 3.7, 30.78], [-6.48, 3.71, 29.68], [-7.97, 6.0, 29.68], [-0.5, 5.99, 28.81], [-0.69, 2.55, 41.14], [-1.65, 0.23, 40.13], [-3.2, 2.56, 40.13], [-5.69, 2.55, 39.03], [-2.43, 1.4, 37.81], [0.07, 1.39, 36.66], [-1.46, 3.7, 36.66], [-3.96, 3.7, 35.52], [-0.69, 2.55, 34.3], [-1.66, 0.26, 33.15], [-3.19, 2.53, 33.14], [-5.7, 2.56, 32.06], [-2.43, 1.38, 30.79], [0.06, 1.39, 29.75], [-1.45, 3.68, 29.73], [-3.96, 3.7, 28.87]], "largest_force_eV_per_A": 0.237}, "run_times": ["structure search with the learned potential PET-MAD and D3 (176 atoms): 659 s on 16 vCPUs (AMD EPYC).", "r²SCAN+rVV10 potentials and edges of a bulk crystal in our DFT code (8 atoms): 9 s on 16 vCPUs (AMD EPYC).", "HSE06 band edges of a bulk crystal in our DFT code (8 atoms): 10 s on 16 vCPUs (Intel Xeon).", "r²SCAN+rVV10 relaxation of a slab in our DFT code, 3 runs (48 to 176 atoms): 38 to 510 s each on 16 vCPUs (AMD EPYC).", "r²SCAN+rVV10 single point of a slab in our DFT code (176 atoms): 144 s on 60 vCPUs (AMD EPYC).", "r²SCAN+rVV10 single point of a slab in our DFT code, 2 runs (48 to 128 atoms): 108 to 299 s each on 16 vCPUs (AMD EPYC, Intel Xeon)."]}